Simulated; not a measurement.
{"material": "C2/m In₂Ge₂O₇(010) on R-3c Ga₂O₃(0001)", "family": "junctions of semiconductors and insulators", "design": {"substrate": "Ga2O3 R-3c", "film": "In2Ge2O7", "fit": 1}, "method": "One abrupt interface between two stoichiometric slabs in vacuum, at 0 K, with the film strained to the substrate. Indices are on the axes of each space group's standard setting. Each crystal was relaxed beforehand in r²SCAN+rVV10 in VASP. The learned potential PET-MAD ranked its faces and endings, and with D3 chose the arrangement, and but for magnetic metals and some other magnets set the film's thinning and inner displacements and each slab's far face, which DFT holds as they are. r²SCAN+rVV10 in our DFT code (PAW, 480 eV, dipole correction) relaxed up to 6 Å on each side of the interface, and the same atoms of each slab alone, for up to three pairs of endings. The values are those of the pair with the highest work of separation less the cost of its two cuts, which is the potential's less what the bare slabs gain in DFT. Band edges are those of the unstrained bulk crystals in HSE06, plus any spin–orbit shift from r²SCAN in VASP, lined up by the atoms' potentials in each slab's middle, and followed to the interface along any field there.", "check_against_measurements": {"summary": "The valence offsets were compared with published measurements on 103 pairs, whatever face was measured, and the conduction offsets on 40, many of them derived from measured gaps. They were 0.91 and 0.93 eV off (root mean square). Half of the valence offsets were within 0.38 eV, but 19 missed by over 1 eV, and the worst by 3.9 eV. Sorted afterwards, those with a face that is said to be made neutral by a partly filled plane, or with a warning of a field, did no better than predicting no change, and those with a gap of over 6 eV were about 1.2 eV off. The work and the dipole are unchecked. About a fifth of the library was added after this comparison: most of its magnets, ordered alloys and semimetals, every crystal of over 24 atoms, and those with Pr, Nd or a noble gas.", "properties": {"valence offset": {"bar": "missed, with a mean error in a change of 0.92 eV, against a bar of 0.35 and 1.76 for predicting no change", "least_change_taken_as_resolved": "0.95 eV"}, "conduction offset": {"bar": "missed, with a mean error in a change of 0.70 eV, against a bar of 0.35 and 1.42 for predicting no change", "least_change_taken_as_resolved": "0.95 eV"}}}, "known_limit": "Our DFT code often warns that a k-mesh, which is shifted off Γ, lacks the crystal's symmetry. For 107 bulk crystals with that warning, the HSE06 gaps were within 0.1 eV of VASP's. Its effect on the slabs is untested.", "warnings": ["Nothing tests how far the two crystals would react in time, or whether this interface could be grown. Other faces, endings or oxygen contents can give very different values."], "substrate": {"formula": "Ga2O3", "space_group": "R-3c", "lattice_lengths_A": [4.985, 4.985, 13.421], "face": "(0001)", "cells_in_the_ending": 1, "outer_planes_before_relaxing": "Ga, O₃ at 0.8 Å, Ga at 1.6 Å, Ga at 2.2 Å", "on_the_relaxed_bare_face": "each element's outermost atom lies at a depth of 0.0 Å for Ga and 0.1 Å for O", "hse06_gap_eV": 4.63, "r2scan_rvv10_gap_without_spin_orbit_coupling_eV": 3.53, "spin_orbit_coupling_included": true, "bare_ionisation_energy_eV": 7.95, "bare_electron_affinity_eV": 3.31}, "film": {"formula": "In2Ge2O7", "space_group": "C2/m", "lattice_lengths_A": [6.693, 8.808, 4.938], "face": "(010)", "cells_in_the_ending": 1, "outer_planes_before_relaxing": "InO₂, Ge₂O₃ at 1.7 Å", "on_the_relaxed_bare_face": "each element's outermost atom lies at a depth of 0.0 Å for O, 0.2 Å for In and 1.5 Å for Ge", "note": "The lattice lengths are the unstrained crystal's, and the bare levels the strained film's.", "hse06_gap_eV": 3.88, "r2scan_rvv10_gap_without_spin_orbit_coupling_eV": 2.72, "spin_orbit_coupling_included": true, "bare_ionisation_energy_eV": 8.28, "bare_electron_affinity_eV": 4.4}, "fit": "2 cells of In₂Ge₂O₇(010) on 3 of Ga₂O₃(0001), with [001] along [1-210], in 64.6 Å² and 230 atoms; the film is strained by +1.8% and −1.8% in the plane and −0.1% along its normal", "values": {"valence_offset_eV": -0.08, "conduction_offset_eV": -0.84, "work_of_separation_J_per_m2": 1.9, "shortest_distance_across_A": 1.85, "interface_dipole_eV": 0.25, "alignment": "between types I and II, as the two valence edges are nearly level"}, "standard_errors": {}, "definitions": {"valence_offset_eV": "The film's valence edge less the substrate's.", "conduction_offset_eV": "The film's conduction edge less the substrate's.", "work_of_separation_J_per_m2": "The energy to part the interface into two relaxed slabs, with the film still strained.", "shortest_distance_across_A": "The shortest distance between an atom of the substrate and one of the film.", "interface_dipole_eV": "How far joining raises the film's levels against the substrate's, from where a common vacuum level puts them."}, "search": ["the learned potential PET-MAD, with D3's dispersion, relaxed 32 placings, and has a work of separation of 1.83 J/m² for this one", "Ga₂O₃ ends, before relaxing and in one cell of its face, in Ga, O₃ at 0.8 Å, Ga at 1.6 Å, Ga at 2.2 Å", "In₂Ge₂O₇ ends, before relaxing and in one cell of its face, in InO₂, Ge₂O₃ at 1.7 Å"], "other_endings": [], "bonding": "shortest distance across 1.85 Å (O–Ga, the film's atom first); contacts within 1.17 times their covalent radii and 0.7 Å of both atoms' shortest: O–Ga 6.2 per nm² at 1.85–2.05 Å, In–O 6.2 per nm² at 2.17–2.31 Å", "structure": {"cell_A": [[4.985, 0.0, 0.0], [-2.493, 12.953, 0.0], [0.0, 0.0, 51.84]], "symbols": "Ga O O O Ga Ga O O O Ga Ga O O O Ga Ga O O O Ga Ga O O O Ga Ga O O O Ga Ga O O O Ga Ga O O O Ga Ga O O O Ga Ga O O O Ga Ga O O O Ga Ga O O O Ga Ga O O O Ga Ga O O O Ga Ga O O O Ga Ga O O O Ga Ga O O O Ga Ga O O O Ga Ga O O O Ga Ga O O O Ga Ga O O O Ga Ga O O O Ga Ga O O O Ga Ga O O O Ga In O O Ge Ge O O O O O In In O O Ge Ge O O O O O In In O O Ge Ge O O O O O In In O O Ge Ge O O O O O In In O O Ge Ge O O O O O In In O O Ge Ge O O O O O In In O O Ge Ge O O O O O In In O O Ge Ge O O O O O In In O O Ge Ge O O O O O In In O O Ge Ge O O O O O In", "substrate_atoms": 120, "positions_from_the_learned_potential_A": [[-0.0, 2.88, 6.61], [1.77, 2.94, 6.74], [4.05, 4.38, 6.74], [4.15, 1.32, 6.75], [2.49, 1.44, 7.63], [2.49, 4.32, 7.99], [3.26, 2.78, 8.98], [0.95, 1.43, 8.98], [3.27, 0.11, 8.98], [-0.0, 2.88, 9.84], [2.49, 1.44, 10.4], [4.23, 1.57, 11.23], [1.51, 2.88, 11.23], [-0.76, 4.19, 11.23], [2.49, 4.32, 12.06], [-0.0, 2.88, 12.65], [0.76, 1.31, 13.47], [0.98, 4.32, 13.47], [3.25, 3.01, 13.47], [2.49, 1.44, 14.3], [2.49, 4.32, 14.88], [1.74, 0.13, 15.71], [4.01, 1.44, 15.71], [1.74, 2.75, 15.71], [-0.0, 2.88, 16.53], [2.49, 1.44, 17.12], [0.76, 4.18, 17.91], [3.48, 2.87, 17.92], [0.75, 1.54, 17.96], [2.5, 4.32, 18.7], [0.0, 2.84, 19.32], [1.74, 2.98, 20.14], [4.02, 4.29, 20.1], [4.24, 1.31, 20.25], [2.51, 1.44, 21.08], [2.49, 4.3, 21.42], [3.24, 2.77, 22.36], [1.0, 1.5, 22.48], [3.42, 0.11, 22.69], [0.05, 3.06, 22.78], [2.49, 7.2, 6.61], [-0.73, 7.26, 6.74], [1.55, 8.69, 6.74], [1.66, 5.63, 6.75], [-0.0, 5.76, 7.63], [-0.0, 8.64, 7.99], [0.77, 7.09, 8.98], [3.44, 5.75, 8.98], [0.78, 4.42, 8.98], [2.49, 7.2, 9.84], [-0.0, 5.76, 10.4], [1.74, 5.89, 11.23], [-0.98, 7.2, 11.23], [1.74, 8.51, 11.23], [-0.0, 8.64, 12.06], [2.49, 7.2, 12.65], [3.25, 5.63, 13.47], [-1.51, 8.64, 13.47], [0.76, 7.33, 13.47], [-0.0, 5.76, 14.3], [-0.0, 8.64, 14.88], [-0.76, 4.45, 15.71], [1.51, 5.76, 15.71], [-0.76, 7.07, 15.71], [2.49, 7.2, 16.53], [-0.0, 5.76, 17.12], [3.25, 8.5, 17.92], [0.98, 7.22, 17.92], [3.25, 5.89, 17.93], [-0.01, 8.65, 18.73], [2.49, 7.23, 19.34], [-0.72, 7.33, 20.16], [1.58, 8.64, 20.24], [1.68, 5.68, 20.11], [-0.04, 5.75, 21.03], [0.01, 8.71, 21.46], [0.62, 7.33, 22.69], [3.43, 5.7, 22.19], [0.87, 4.57, 22.31], [2.4, 7.03, 22.83], [-0.0, 11.51, 6.61], [1.77, 11.58, 6.74], [1.55, 0.06, 6.74], [-0.83, 9.95, 6.75], [2.49, 10.07, 7.63], [4.98, 0.0, 7.99], [-1.73, 11.41, 8.98], [0.95, 10.07, 8.98], [3.27, 8.74, 8.98], [-0.0, 11.51, 9.84], [2.49, 10.07, 10.4], [-0.76, 10.2, 11.23], [1.51, 11.51, 11.23], [-0.76, 12.82, 11.23], [2.49, 12.95, 12.06], [-0.0, 11.51, 12.65], [0.76, 9.95, 13.47], [0.98, 12.95, 13.47], [-1.74, 11.64, 13.47], [2.49, 10.07, 14.3], [2.49, 12.95, 14.88], [1.74, 8.76, 15.71], [-0.98, 10.07, 15.71], [1.74, 11.38, 15.71], [-0.0, 11.51, 16.53], [2.49, 10.07, 17.12], [0.76, 12.82, 17.96], [-1.5, 11.51, 17.95], [0.77, 10.21, 17.96], [2.49, 12.92, 18.81], [0.02, 11.51, 19.42], [1.76, 11.68, 20.22], [1.56, 0.01, 20.25], [-0.83, 9.94, 20.15], [2.49, 10.14, 21.26], [-2.42, 12.95, 21.68], [-1.66, 11.42, 22.47], [0.88, 10.14, 22.28], [-1.64, 8.65, 22.57], [0.02, 11.46, 23.31], [3.08, 1.71, 45.01], [-0.49, 3.12, 45.23], [1.65, 0.31, 45.23], [-1.74, 12.92, 43.75], [0.41, 3.46, 43.75], [1.21, 4.95, 44.13], [4.33, 1.0, 43.46], [1.82, 2.43, 43.46], [-0.77, 12.9, 42.26], [-0.55, 3.48, 42.26], [3.08, 1.71, 41.86], [3.7, 4.95, 40.93], [3.81, 0.16, 40.64], [2.34, 3.27, 40.65], [1.34, 3.27, 39.21], [4.82, 0.16, 39.21], [0.59, 1.72, 39.21], [-0.03, 4.38, 39.21], [-1.29, 12.01, 39.21], [2.31, 3.28, 37.74], [3.84, 0.15, 37.74], [3.7, 4.95, 37.5], [3.08, 1.72, 36.51], [-0.52, 3.39, 36.28], [1.69, 0.04, 36.28], [0.71, 0.03, 34.81], [0.46, 3.4, 34.81], [1.21, 4.95, 34.81], [4.33, 1.14, 34.81], [1.82, 2.29, 34.81], [1.69, 0.04, 33.34], [-0.52, 3.39, 33.34], [3.08, 1.72, 33.1], [3.7, 4.95, 32.12], [3.84, 0.15, 31.88], [2.31, 3.28, 31.88], [1.34, 3.27, 30.41], [4.82, 0.16, 30.41], [0.59, 1.72, 30.41], [-0.03, 4.38, 30.41], [-1.29, 12.01, 30.41], [2.32, 3.27, 28.93], [3.85, 0.17, 28.95], [3.71, 4.93, 28.71], [3.13, 1.7, 27.69], [-0.49, 3.39, 27.45], [1.7, 0.09, 27.54], [-1.77, 12.88, 26.09], [0.47, 3.37, 25.98], [2.28, 11.49, 26.46], [4.39, 1.09, 25.97], [1.9, 2.34, 25.94], [-0.68, 12.73, 24.72], [-0.51, 3.18, 24.53], [2.98, 1.52, 24.27], [-0.66, 8.19, 45.01], [0.76, 9.59, 45.23], [2.9, 6.79, 45.23], [2.0, 6.45, 43.75], [1.66, 9.93, 43.75], [2.45, 11.43, 44.13], [0.6, 7.48, 43.46], [3.07, 8.9, 43.46], [2.97, 6.42, 42.26], [0.69, 9.96, 42.26], [-0.66, 8.19, 41.86], [-0.04, 11.43, 40.93], [0.07, 6.64, 40.64], [-1.4, 9.75, 40.65], [2.58, 9.75, 39.21], [1.08, 6.64, 39.21], [1.83, 8.19, 39.21], [1.22, 10.85, 39.21], [2.45, 5.53, 39.21], [-1.43, 9.75, 37.74], [0.11, 6.63, 37.74], [-0.04, 11.43, 37.5], [-0.66, 8.19, 36.51], [0.73, 9.87, 36.28], [2.93, 6.51, 36.28], [1.96, 6.51, 34.81], [1.7, 9.88, 34.81], [2.46, 11.43, 34.81], [0.59, 7.62, 34.81], [3.07, 8.77, 34.81], [2.93, 6.52, 33.34], [0.73, 9.87, 33.34], [-0.66, 8.19, 33.1], [-0.04, 11.43, 32.12], [0.11, 6.63, 31.88], [-1.43, 9.75, 31.88], [2.58, 9.75, 30.41], [1.08, 6.64, 30.41], [1.83, 8.19, 30.41], [1.22, 10.85, 30.41], [2.45, 5.53, 30.41], [-1.46, 9.77, 28.95], [0.09, 6.62, 28.94], [-0.03, 11.43, 28.72], [-0.73, 8.2, 27.75], [0.72, 9.77, 27.62], [2.92, 6.48, 27.45], [1.93, 6.47, 26.01], [1.63, 9.94, 26.13], [1.11, 4.97, 25.82], [0.6, 7.64, 26.05], [3.06, 8.93, 26.03], [2.93, 6.72, 24.59], [0.49, 10.13, 24.79], [-0.55, 8.31, 24.41]], "relaxed_positions_A": [[-0.0, 2.88, 6.61], [1.77, 2.94, 6.74], [4.05, 4.38, 6.74], [4.15, 1.32, 6.75], [2.49, 1.44, 7.63], [2.49, 4.32, 7.99], [3.26, 2.78, 8.98], [0.95, 1.43, 8.98], [3.27, 0.11, 8.98], [-0.0, 2.88, 9.84], [2.49, 1.44, 10.4], [4.23, 1.57, 11.23], [1.51, 2.88, 11.23], [-0.76, 4.19, 11.23], [2.49, 4.32, 12.06], [0.0, 2.88, 12.65], [0.76, 1.31, 13.47], [0.98, 4.32, 13.47], [3.25, 3.01, 13.47], [2.49, 1.44, 14.3], [2.49, 4.32, 14.88], [1.74, 0.13, 15.71], [4.01, 1.44, 15.71], [1.74, 2.75, 15.71], [0.0, 2.88, 16.53], [2.49, 1.44, 17.12], [0.76, 4.18, 17.91], [3.47, 2.87, 17.92], [0.75, 1.54, 17.96], [2.5, 4.32, 18.7], [0.0, 2.84, 19.32], [1.74, 2.98, 20.14], [4.03, 4.29, 20.1], [4.24, 1.31, 20.25], [2.51, 1.44, 21.07], [2.49, 4.3, 21.42], [3.24, 2.77, 22.36], [1.0, 1.5, 22.47], [3.42, 0.1, 22.68], [0.05, 3.06, 22.77], [2.49, 7.2, 6.61], [-0.73, 7.26, 6.74], [1.55, 8.69, 6.74], [1.66, 5.63, 6.75], [-0.0, 5.76, 7.63], [-0.0, 8.64, 7.99], [0.77, 7.09, 8.98], [3.44, 5.75, 8.98], [0.78, 4.42, 8.98], [2.49, 7.2, 9.84], [-0.0, 5.76, 10.4], [1.74, 5.89, 11.23], [-0.98, 7.2, 11.23], [1.74, 8.51, 11.23], [0.0, 8.64, 12.06], [2.49, 7.2, 12.65], [3.25, 5.63, 13.47], [-1.51, 8.64, 13.47], [0.76, 7.33, 13.47], [0.0, 5.76, 14.3], [0.0, 8.64, 14.88], [-0.76, 4.45, 15.71], [1.51, 5.76, 15.71], [-0.76, 7.07, 15.71], [2.49, 7.2, 16.53], [0.0, 5.76, 17.12], [3.25, 8.5, 17.93], [0.98, 7.22, 17.92], [3.25, 5.89, 17.93], [-0.01, 8.64, 18.73], [2.49, 7.23, 19.34], [-0.72, 7.33, 20.16], [1.58, 8.64, 20.24], [1.68, 5.68, 20.11], [-0.04, 5.75, 21.03], [0.01, 8.71, 21.45], [0.62, 7.32, 22.68], [3.43, 5.69, 22.2], [0.87, 4.57, 22.31], [2.4, 7.02, 22.81], [-0.0, 11.51, 6.61], [1.77, 11.58, 6.74], [1.55, 0.06, 6.74], [-0.83, 9.95, 6.75], [2.49, 10.07, 7.63], [4.98, 0.0, 7.99], [-1.73, 11.41, 8.98], [0.95, 10.07, 8.98], [3.27, 8.74, 8.98], [-0.0, 11.51, 9.84], [2.49, 10.07, 10.4], [-0.76, 10.2, 11.23], [1.51, 11.51, 11.23], [-0.76, 12.82, 11.23], [2.49, 12.95, 12.06], [0.0, 11.51, 12.65], [0.76, 9.95, 13.47], [0.98, 12.95, 13.47], [-1.74, 11.64, 13.47], [2.49, 10.07, 14.3], [2.49, 12.95, 14.88], [1.74, 8.76, 15.71], [-0.98, 10.07, 15.71], [1.74, 11.38, 15.71], [0.0, 11.51, 16.53], [2.49, 10.07, 17.12], [0.76, 12.83, 17.96], [-1.5, 11.51, 17.95], [0.77, 10.2, 17.96], [2.49, 12.92, 18.81], [0.02, 11.5, 19.41], [1.76, 11.68, 20.22], [1.57, 0.01, 20.25], [-0.83, 9.94, 20.15], [2.49, 10.14, 21.25], [-2.42, 12.94, 21.67], [-1.66, 11.42, 22.47], [0.87, 10.14, 22.28], [-1.65, 8.65, 22.56], [0.02, 11.46, 23.29], [3.08, 1.71, 45.0], [-0.49, 3.12, 45.21], [1.65, 0.32, 45.22], [-1.74, 12.93, 43.73], [0.41, 3.46, 43.73], [1.21, 4.96, 44.11], [4.33, 1.0, 43.45], [1.82, 2.43, 43.45], [-0.77, 12.9, 42.25], [-0.55, 3.49, 42.25], [3.08, 1.72, 41.85], [3.7, 4.96, 40.92], [3.81, 0.16, 40.63], [2.34, 3.27, 40.63], [1.34, 3.27, 39.19], [4.82, 0.17, 39.19], [0.58, 1.72, 39.19], [-0.03, 4.38, 39.19], [-1.29, 12.01, 39.19], [2.31, 3.28, 37.73], [3.84, 0.16, 37.73], [3.7, 4.96, 37.49], [3.08, 1.72, 36.5], [-0.52, 3.39, 36.26], [1.69, 0.04, 36.26], [0.71, 0.03, 34.8], [0.45, 3.4, 34.8], [1.21, 4.96, 34.8], [4.33, 1.14, 34.8], [1.82, 2.29, 34.8], [1.69, 0.04, 33.33], [-0.52, 3.39, 33.33], [3.08, 1.72, 33.09], [3.7, 4.96, 32.1], [3.84, 0.16, 31.86], [2.31, 3.28, 31.87], [1.34, 3.27, 30.4], [4.82, 0.17, 30.4], [0.58, 1.72, 30.4], [-0.03, 4.38, 30.4], [-1.29, 12.01, 30.4], [2.32, 3.27, 28.92], [3.84, 0.17, 28.95], [3.71, 4.94, 28.7], [3.12, 1.71, 27.67], [-0.48, 3.39, 27.44], [1.69, 0.11, 27.54], [-1.77, 12.89, 26.08], [0.48, 3.38, 25.97], [2.31, 11.48, 26.5], [4.37, 1.07, 25.96], [1.89, 2.33, 25.93], [-0.68, 12.72, 24.72], [-0.5, 3.18, 24.53], [2.97, 1.52, 24.26], [-0.66, 8.19, 45.0], [0.76, 9.59, 45.21], [2.9, 6.79, 45.22], [2.0, 6.45, 43.73], [1.66, 9.94, 43.73], [2.45, 11.43, 44.11], [0.59, 7.48, 43.45], [3.07, 8.9, 43.45], [2.97, 6.43, 42.25], [0.69, 9.96, 42.25], [-0.66, 8.19, 41.85], [-0.04, 11.43, 40.92], [0.07, 6.64, 40.63], [-1.4, 9.75, 40.63], [2.58, 9.75, 39.19], [1.08, 6.64, 39.19], [1.83, 8.19, 39.19], [1.21, 10.86, 39.19], [2.44, 5.53, 39.19], [-1.43, 9.75, 37.73], [0.1, 6.63, 37.73], [-0.04, 11.43, 37.49], [-0.66, 8.19, 36.5], [0.73, 9.87, 36.26], [2.93, 6.52, 36.26], [1.96, 6.51, 34.8], [1.7, 9.88, 34.8], [2.45, 11.43, 34.8], [0.59, 7.62, 34.8], [3.07, 8.77, 34.8], [2.93, 6.52, 33.33], [0.73, 9.87, 33.33], [-0.66, 8.19, 33.09], [-0.04, 11.43, 32.1], [0.1, 6.63, 31.86], [-1.43, 9.75, 31.87], [2.58, 9.75, 30.4], [1.08, 6.64, 30.4], [1.83, 8.19, 30.4], [1.21, 10.86, 30.4], [2.44, 5.53, 30.4], [-1.45, 9.77, 28.94], [0.09, 6.62, 28.93], [-0.03, 11.44, 28.7], [-0.73, 8.2, 27.74], [0.72, 9.77, 27.62], [2.92, 6.48, 27.44], [1.93, 6.49, 26.0], [1.64, 9.94, 26.13], [1.13, 4.98, 25.83], [0.59, 7.63, 26.04], [3.06, 8.92, 26.02], [2.93, 6.73, 24.58], [0.5, 10.14, 24.79], [-0.55, 8.32, 24.4]], "largest_force_eV_per_A": 0.07}, "run_times": ["structure search with the learned potential PET-MAD and D3 (230 atoms): 559 s on 16 vCPUs (AMD EPYC).", "r²SCAN+rVV10 potentials and edges of a bulk crystal in our DFT code, 2 runs (10 to 11 atoms): 5 to 6 s each on 16 vCPUs (AMD EPYC).", "HSE06 band edges of a bulk crystal in our DFT code, 2 runs (10 to 11 atoms): 7 to 14 s each on 16 vCPUs (AMD EPYC, Intel Xeon).", "r²SCAN+rVV10 relaxation of a slab in our DFT code, 3 runs (110 to 230 atoms): 220 to 465 s each on 16 vCPUs (Intel Xeon).", "r²SCAN+rVV10 single point of a slab in our DFT code, 3 runs (110 to 230 atoms): 39 to 227 s each on 16 vCPUs (Intel Xeon)."]}